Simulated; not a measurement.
{"reaction": "CuI + HCOOH → Cu(HCOO) + HI", "what": "Protolysis in the gas: the HCOO of HCOOH takes the place of I on Cu, and that leaves with its H.", "abbreviations": {"HCOO": "formate"}, "about": "One reaction of two uncharged molecules in the gas. The first is a precursor for atomic layer or chemical vapour deposition, a fragment of one or the product of its earlier exchanges, and the other a co-reactant, etchant, by-product or radical that it may meet. Such reactions run where doses overlap, and are only analogues of those on a surface. The reaction was listed by rule, so the same pair may react faster in another way, and its molecules may never have been made. Each is taken as a monomer, though some, such as BH3 and many of Al's, dimerise. Formulas show which atoms are joined, and no multiple bonds.", "method": {"program": "PySCF 2.15.1, in Gaussian basis sets with density fitting. Elements beyond Kr have scalar-relativistic core potentials, and lighter ones no relativity.", "search": "The learned potential OrbMol-v2 searched each molecule's shapes, conformers and spins. It sought the path from random guesses with the bonds half made, and by drawing the free molecules together, and followed each saddle down on both sides. Isomers of one complex are taken to interconvert freely.", "structures": "The lowest few forms of each molecule and the lowest path's saddles were relaxed in ωB97X-D3(BJ), in def2-TZVP with def2-SVP on C and H. So were that path's intermediates, and the reactants' complex and the deepest one where the potential binds them by over 34 kJ/mol, in one whole spin. That functional also gave the harmonic vibrations (by finite differences), the dipoles, the Mayer bond orders and the Hirshfeld charges, whose free atoms are spherical, spin-restricted Hartree–Fock ones.", "energies": "Single points on those structures in def2-TZVPD, with no counterpoise correction. ωB97M-V is the main method, and each molecule has the spin that is lowest in it. Open shells are unrestricted, and so is a singlet saddle, pair's complex or molecule with a partly filled d shell, where ωB97X-D3(BJ) finds that lower. Those states were tested for stability only in that functional, from which the others start. The d⁰ molecules of Cr, Ru and Os were tested too, unless a doubt says otherwise, but are taken as open shells only where all four functionals prefer that by 8 kJ/mol or more, since exact exchange favours it. Other singlet molecules are restricted and untested. r²SCAN has no exact exchange, and usually puts barriers too low. Spin–orbit coupling is left out, but for the levels of free O, OH and halogen atoms, which are from separate first-order PBE0 runs in our DFT code.", "CCSD(T)": "On restricted Hartree–Fock orbitals with a frozen core, in def2-TZVPP, plus MP2's change on going to def2-QZVPP. It isn't extrapolated to a complete basis. Transition metals' outer s and p shells, and the d shells of Ga to Br and In to I, are correlated in these valence bases with no counterpoise correction, which overbinds their saddles and complexes (by up to 26 kJ/mol, or 39%, in a few tests in MP2).", "thermal_terms": "Ideal gases at 1 bar, of rigid rotors with unscaled harmonic vibrations, each in one conformer. The entropy of modes under about 100 cm⁻¹ is damped by Grimme's formula. All the methods share these terms.", "rates": "Transition-state theory from the free reactants over each saddle, with Eckart's tunnelling. That is in series with their meeting, as hard spheres 5 Å across, and with the products' parting, by detailed balance with such a meeting (or for a single product, with its falling apart at kT/h). They're forward rates, in the limit of high pressure, with any complex in a steady state. An error of 10 kJ/mol changes one eightfold at 300 °C. The shared entropies' error can be tenfold too, and isn't in the spread."}, "known_errors": ["Against measurements on small molecules, ωB97M-V missed three of our five marks. Its reaction enthalpies are off by 7 kJ/mol on average (8%) in 27 cases with no transition metal, which passed, and by 20 (24%) in 14 with one, which missed. Its 16 rates of abstraction are off threefold on average, which passed. Its 12 other rates are off twentyfold, and their changes between like cases by 106%, which missed. The worst are its only two of transition metals: Ti(NMe2)4 with NH3 is ten million times too slow, for no known reason, and Fe(CO)4 with H2, which changes spin, 20,000 times too fast. Its 20 activation energies are off by 7 kJ/mol (42%), which missed. In that order CCSD(T), which lacks that Ti case, is off by 6%, 16%, elevenfold, eightfold and 21%. Four more cases have no calculated rate. Nearly all the rates are of silanes and germanes, and none is of Mo, W, Ru, Rh or Ir, nor of an exchange between centres, a silylation, an addition to an oxo or a transfer of O.", "In 47 random cases with a rate, most of them small, a separate search from other random starts gave one over ten times higher in 1 (2%), by 300,000 times, and over ten times lower in 2.", "DFT refines only the potential's lowest saddle for a stage, unless that fails. "], "molecules": {"CuI": {"spin": "singlet", "reacting_bonds": ["Cu–I 2.37 Å, order 1.04"], "charges_e": ["Cu +0.36"], "dipole_D": 5.15, "symmetry_number": 1}, "HCOOH": {"spin": "singlet", "reacting_bonds": ["H–O 0.97 Å, order 0.95"], "dipole_D": 1.52, "symmetry_number": 1}, "Cu(HCOO)": {"spin": "singlet", "reacting_bonds": ["Cu–O 2.08 Å, order 0.40; summed over that group's 2 donor atoms, 0.78"], "charges_e": ["Cu +0.48"], "dipole_D": 3.3, "symmetry_number": 2}, "HI": {"spin": "singlet", "reacting_bonds": ["H–I 1.61 Å, order 0.99"], "dipole_D": 0.51, "symmetry_number": 1}}, "reaction_enthalpy_at_298_K_kJ_mol": {"ωB97M-V": 82.7, "PW6B95-D3(BJ)": 87.2, "PBE0-D3(BJ)": 93.4, "r²SCAN-D4": 83.7, "CCSD(T)": 77.8, "range": "15.6 kJ/mol, 18% of their mean size", "signs": "agree"}, "of_which_zero_point_kJ_mol": -15.7, "reaction_entropy_at_298_K_J_mol_K": -10.1, "ωB97M-V_reaction_free_energy_at_1_bar_kJ_mol": {"100 °C": 86.5, "200 °C": 87.3, "300 °C": 88.0, "400 °C": 88.6}, "paths": [{"whole_spin": "singlet", "tries": 64, "path": "The lowest found. A lower one may exist.", "stages": [{"no_barrier": "On the potential the free products can fall together into the reactants' complex with no barrier. ωB97X-D3(BJ) single points at 26 places on that approach, from +0 to -229 kJ/mol over those molecules in their lowest spins, show none over 4 kJ/mol, though one between two of them wouldn't show, and that functional and basis tend to bind more than ωB97M-V does."}], "lowest_complexes_found": [{"what": "the reactants' complex", "enthalpy_over_the_free_reactants_at_298_K_kJ_mol": {"ωB97M-V": -108.7, "PW6B95-D3(BJ)": -105.4, "PBE0-D3(BJ)": -110.8, "r²SCAN-D4": -128.6, "range": "23.2 kJ/mol, 20% of their mean size", "signs": "agree"}, "entropy_at_298_K_J_mol_K": -142.9, "parting": ["Cu–I 2.38 Å, order 0.94", "H–O 0.99 Å, order 0.88"], "forming": ["Cu–O 1.98 Å, order 0.39", "H–I 2.88 Å, order 0.12"], "charge_on_the_first_reactants_atoms_e": -0.11}]}], "rates": {"no_saddle": "The methods enter only by the reaction's free energy, so their agreement says nothing of the rate's error.", "°C": [100, 200, 300, 400], "log10_rate_constant_cm3_per_molecule_and_s": {"ωB97M-V": [-21.6, -19.1, -17.5, -16.3], "PW6B95-D3(BJ)": [-22.3, -19.6, -17.9, -16.6], "PBE0-D3(BJ)": [-23.1, -20.3, -18.4, -17.1], "r²SCAN-D4": [-21.8, -19.2, -17.5, -16.4], "CCSD(T)": [-21.0, -18.6, -17.0, -15.9], "range": [2.1, 1.7, 1.4, 1.2]}, "ωB97M-V_log10_chance_per_collision": [-12.2, -9.7, -8.1, -7.0], "ωB97M-V_limited_at_300_°C_by": "the products' parting, so this is only a ceiling, and the need to line up can make the real rate far lower"}, "run_times": ["search over shapes, conformers and spins, with the learned potential OrbMol-v2, 4 runs (2 to 5 atoms): 7 to 21 s each on 4 vCPUs (AMD EPYC, Intel Xeon).", "ωB97X-D3(BJ) relaxations and vibrations, and single points in four functionals, in PySCF, 2 runs (2 to 5 atoms): 67 to 228 s each on 16 vCPUs (AMD EPYC).", "ωB97X-D3(BJ) relaxations and vibrations, and single points in four functionals, in PySCF, 2 runs (2 to 5 atoms): 11 to 63 s each on 4 vCPUs (AMD EPYC).", "search for a reaction's path, with the learned potential OrbMol-v2 (7 atoms): 165 s on 16 vCPUs (AMD EPYC).", "ωB97X-D3(BJ) single points along a path, in PySCF (7 atoms): 280 s on 8 vCPUs (Intel Xeon).", "ωB97X-D3(BJ) relaxation of a complex, its vibrations, and single points in four functionals, in PySCF (7 atoms): 202 s on 8 vCPUs (AMD EPYC).", "CCSD(T) in a triple-zeta basis, and MP2 in that and a quadruple-zeta one, in PySCF, 3 runs (2 to 5 atoms): 5 to 81 s each on 4 vCPUs (AMD EPYC).", "CCSD(T) in a triple-zeta basis, and MP2 in that and a quadruple-zeta one, in PySCF (5 atoms): 126 s on 8 vCPUs (AMD EPYC)."]}